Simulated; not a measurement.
{"film": "amorphous In–Ga–Zn oxide (In:Ga:Zn = 4:1:1)", "defect": "an added N₂ molecule", "series": "N₂ molecules in amorphous In–Ga–Zn oxide (In:Ga:Zn = 4:1:1), from site to site", "method": "Plane-wave PAW DFT in our DFT code, at the one k-point (¼, ¼, ¼) and at the film's own fixed lattice. r²SCAN found the structures, with the middle of a smooth cutoff at 330 eV in the searches and then at 540 eV. HSE06, DD-PBE0 and HISS are single points at those structures, at 510 eV. DD-PBE0 has 1/ε∞ = 0.257 of exact exchange, by the film's calculated ε∞, and HISS is a double range-separated hybrid. An even number of electrons was relaxed without spin, and then tested for a lower magnetic state in r²SCAN, but not in the hybrids. \"HSE06, relaxed\" is no single point, but has each structure converged again in HSE06. At each charge DFT relaxed starting structures about the site. Where a first round of those gave a form of the wanted sort, with an even number of electrons, a learned potential proposed more. The lowest form of that sort was taken, which needn't be the lowest in the cell. Where hops were searched, it then settled, step by step, into any lower minimum that it reaches with its charge kept, either over less than 0.2 eV or, if that minimum is no hop away, by a way no higher than its lowest hop. The film wasn't annealed about it. Only whole, neutral N₂ was searched. The first starts lay within about 3.5 Å of the chosen O, and were followed wherever they relaxed to. No dispersion correction was added, which would lower a molecule's energy in the film. Its turning and rattling are treated as harmonic vibrations, which is crude in a wide void. A hop moves the defect by over 1.5 Å, or changes which anions are bonded to each other. It keeps its charge all the way, and in r²SCAN has a barrier back of at least 0.15 eV. Ways on which the charge leaves for a band weren't aimed at, and don't count. A hop may only cross the void that it's in, and leaving that can take several times as much, so the lowest doesn't show how mobile it is. It starts beside its cell's widest void, so the barriers to leaving that are probably higher than those between narrower places. A hop's barrier is r²SCAN's highest saddle over the start, with no zero-point energy or correction for images. Where it has several, those within 0.1 eV of that one were tested too, and some lower ones, as where its prefactor is large. Its rate adds the waiting time over any of them that lengthens the wait by a quarter or more in some method. An untested one may still be the slowest. A rate is along that one way, and counts no time in any minimum but the start. A hop's end may fall further. A single hop may be undone, so these aren't the activation energies of diffusion. Climbing-image nudged elastic bands (NEBs) ran towards the likeliest neighbouring minima. A saddle was sought at each hump, and any that converged was relaxed down both sides, until saddles, or NEBs with no hump, joined the two ends, or a few rounds had run. The lowest hops found are given, with each sort of end in turn. Rates are from harmonic transition-state theory with quantum modes and no thermal expansion, times Skodje and Truhlar's tunnelling factor for a parabolic barrier. A prefactor is one saddle's rate divided by exp(−barrier/kT), so it includes the zero-point energy, which the barrier leaves out. Every method's rate has r²SCAN's prefactor, in which any other mode within 15 cm⁻¹ of zero counts as 15. The modes are the whole cell's, at the lower cutoff. Structures and charges are r²SCAN's. A way that was still unjoined after a few rounds of NEBs was dropped, unless those put it under every joined hop, in which case more were run. In, Ga and Zn count as bonded to O, F or N within 2.65, 2.35 and 2.5 Å, and to Cl within 0.35 more. Two anions are bonded within 2.1 Å, or 2.3 with Cl. A metal's count of O leaves out an added O₂. Its bond to O is broken or made if it passes that length by 0.15 Å on both sides.", "film's_making": "The film is modelled by 7 cubic, periodic and stoichiometric cells of 174 atoms, with no surface and no hydrogen of their own. A learned potential cooled each from a melt, at 10 K/ps from 1,900 to 700 K, at no pressure. 1 more of this film's cells was dropped for beginning to crystallise. r²SCAN relaxed the cells to zero pressure, though a cube keeps a shear stress of about 1 GPa, and aged them: it put a vacancy (neutral, and +2) or a proton at each O, or a hydride beside each metal atom, relaxed, undid that and relaxed again, and kept any form that was over 0.04 eV lower with no O–O or metal–metal bond. A wider search can still find lower ones. A sputtered or ALD film isn't made so, and its structure may differ.", "known_errors": "At 14 sites of seven such defects in two compositions, r²SCAN's search was repeated with about twice the starts and paths. Two, of F and Cl in an O's place, found lower starts and hadn't ended. Of the others' 14 lowest barriers, eight stayed within 0.05 eV, and six fell, by 3 to 23%, so a lower hop is often missed. Converged again in cells four times as large, in r²SCAN at the lower cutoff, 13 barriers moved by 0.06 eV (root mean square; 4% of their mean), and one of them by about 20%. Another, which moves 26 atoms, didn't converge there. At the same structures, 94 r²SCAN barriers, none of them O₂'s, differed in VASP by 0.05 eV (root mean square; 4% of their mean), and the oxide ion's by 9%. Against the RPA at the same structures, 131 barriers of F, Cl, N₂ and the oxide ion differed by 8% in r²SCAN, 4% in HSE06, 5% in DD-PBE0 and 14% in HISS (root mean squares, over their mean of 1.3 eV). These defects' prefactors weren't tested, and nor was the harmonic approximation.", "lab_check": "We know of no measured barrier or rate that is surely this defect's, so these values are unchecked.", "cell": {"atoms": "In48 Ga12 Zn12 O102", "side_Å": 13.18, "film's_density_g/cm³": 6.37}, "site": "cell 3, site 86, an O that was chosen beside its cell's widest void", "charges": [{"charge": "0", "start": {"it_is": "an N₂ molecule", "bonds": ["N–N at 1.095 Å"], "its_anions": [{"atom": "N", "its_metals_(and_how_many_O_each_has)": "none", "Bader_charge_e": -0.03}, {"atom": "N", "its_metals_(and_how_many_O_each_has)": "none", "Bader_charge_e": -0.08}]}, "search": "12 relaxations at neighbouring places, 10 NEBs and 9 saddles, some of which may be the same", "hops": [{"hop": "N₂ moves to another place", "its_move_Å": 3.48, "saddles_on_the_way": 1, "film's_change": {"furthest_move": "N by 3.58 Å", "move_over_0.5_Å": "2 N, 1 Zn and 1 O", "bonds_broken": "1 Zn–O", "bonds_made": "1 Zn–O"}, "saddle": {"its_unstable_mode_moves_most": "N", "bonds": ["N–N at 1.101 Å"], "its_anions": [{"atom": "N", "its_metals_(and_how_many_O_each_has)": "none", "Bader_charge_e": -0.01}, {"atom": "N", "its_metals_(and_how_many_O_each_has)": "In at 2.59 Å (4 O)", "Bader_charge_e": -0.08}], "atoms_within_3.5_Å_of_the_moving_N_xyz": "N 0.00 0.00 0.00; N -0.63 -0.06 0.90; O 1.10 2.00 0.78; O -2.28 -0.78 -0.88; In 1.64 0.49 2.03; O -0.08 -2.42 1.22; O -1.08 2.11 -1.39; Ga -2.46 1.08 -0.70; In -1.02 -2.56 -0.64; O 0.47 -2.12 -1.99; O 2.78 -0.80 0.78; Zn 2.17 -1.91 -0.94; O -2.34 2.12 0.86; In -0.55 3.24 0.39", "imaginary_wavenumber_cm⁻¹": 88}, "end": {"it_is": "an N₂ molecule", "bonds": ["N–N at 1.096 Å"], "its_anions": [{"atom": "N", "its_metals_(and_how_many_O_each_has)": "In at 2.53 Å (5 O)", "Bader_charge_e": -0.08}, {"atom": "N", "its_metals_(and_how_many_O_each_has)": "In at 2.40 Å (4 O)", "Bader_charge_e": -0.05}]}, "end_over_the_start_eV": {"r²SCAN": 0.93, "HSE06": 0.93, "DD-PBE0": 0.93, "HISS": 0.89, "HSE06, relaxed": 0.94}, "barrier_eV": {"r²SCAN": 1.23, "HSE06": 1.2, "DD-PBE0": 1.2, "HISS": 1.2, "HSE06, relaxed": 1.21}, "barrier's_range_across_methods": {"eV": 0.03, "percent_of_their_mean": 2}, "zero-point_change_eV": 0.01, "rates": {"100 °C": {"prefactor_THz": 1.6, "log10_of_the_rate_per_second": {"r²SCAN": -4.4, "HSE06": -4.0, "DD-PBE0": -4.0, "HISS": -4.0, "HSE06, relaxed": -4.1}, "range_in_decades": 0.4}, "250 °C": {"prefactor_THz": 1.6, "log10_of_the_rate_per_second": {"r²SCAN": 0.4, "HSE06": 0.7, "DD-PBE0": 0.7, "HISS": 0.7, "HSE06, relaxed": 0.6}, "range_in_decades": 0.3}, "400 °C": {"prefactor_THz": 1.6, "log10_of_the_rate_per_second": {"r²SCAN": 3.0, "HSE06": 3.3, "DD-PBE0": 3.3, "HISS": 3.2, "HSE06, relaxed": 3.2}, "range_in_decades": 0.2}}}], "barriers_of_the_other_hops_that_were_found,_in_r²SCAN_at_the_lower_cutoff_eV": [2.27, 3.85]}], "note_on_the_runs": "A run of rough relaxations has up to four, with the time of all and the steps of the longest.", "run_times": ["rough r²SCAN relaxations of a search, in our DFT code, 3 runs (176 atoms): 524 to 2,611 s each on 4 vCPUs (AMD EPYC, Intel Xeon).", "rough r²SCAN bands, with their saddles and descents, in our DFT code, 10 runs (176 atoms): 224 to 4,499 s each on 4 vCPUs (AMD EPYC, Intel Xeon).", "r²SCAN saddle search and single point, in our DFT code (176 atoms): 322 s on 8 vCPUs (AMD EPYC).", "single points in HSE06, DD-PBE0, HISS, with the search for lower states, in our DFT code, 2 runs (176 atoms): 968 to 991 s each on 16 vCPUs (AMD EPYC).", "HSE06 saddle search and single point, in our DFT code (176 atoms): 2,387 s on 16 vCPUs (Intel Xeon).", "r²SCAN relaxation and single point, in our DFT code (176 atoms): 638 s on 8 vCPUs (Intel Xeon).", "HSE06 relaxation and single point, in our DFT code (176 atoms): 502 s on 16 vCPUs (AMD EPYC).", "the whole cell's rough r²SCAN force constants, by finite differences, in our DFT code, 2 runs (176 atoms): 244 to 261 s each on one H100."]}